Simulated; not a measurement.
{"formula": "Hf4GaP", "space_group": "I422", "property": "orbital make-up of the electronic states", "method": {"name": "r²SCAN, with Löwdin's projections of the states", "program": "our DFT code", "known_error": "In our tests on 61 crystals, our DFT code and VASP agreed within 0.05 eV on a centre and 1 point on a share nine times in ten, but another choice of orbitals often changes a share by 10 to 60% of itself, and typically moves a centre by 0.1 eV, or by 0.3 for an early metal's d and 0.7 for a metal's p."}, "notes": ["Our DFT code projects the states on free atoms' orbitals, made orthogonal by Löwdin's method, and our own script averages over energy, so counts and shares are approximate.", "A shell's centre is the mean energy of the middle 80% of its filled states, over all its element's atoms, and its marks are the means around their 10% and 90% points. Its count includes its share of the bonds, so a formally empty shell has one too.", "Energies are from the Fermi level, and states are counted down to −17 eV. A shell may have gaps between its marks, so its centre is a mean and needn't be a level. Weight in a distant band can pull a mark far out, and the centre too.", "Densities of states are of both spins, and are converged to about 5%, except beside narrow peaks and in dips. Those at the Fermi level are averaged over about 0.1 eV, so beside a steep edge they take in its tail.", "The rest of the states lies in shells that aren't named, such as most elements' outer s, or in no orbital, as between the atoms. Most metals' empty p shells aren't projected on, so their neighbours' counts and shares take in part of that weight.", "These states are calculated without spin–orbit coupling, which would split Hf 5d."], "caution": "The crystal's structure or ground state is in some doubt; see the notes after the results.", "values": {"filled_shells": {"Hf 5d": {"electrons_per_atom": 3.1, "centre_eV": -1.73, "lower_mark_eV": -5.4, "upper_mark_eV": -0.5}, "Ga 4s": {"electrons_per_atom": 1.1, "centre_eV": -6.72, "lower_mark_eV": -10.0, "upper_mark_eV": -2.4}, "Ga 4p": {"electrons_per_atom": 2.5, "centre_eV": -2.87, "lower_mark_eV": -8.0, "upper_mark_eV": -0.7}, "P 3p": {"electrons_per_atom": 3.6, "centre_eV": -4.31, "lower_mark_eV": -6.9, "upper_mark_eV": -1.9}}, "states_at_the_fermi_level_per_eV_per_atom": 0.39, "mean_states_per_eV_per_atom_in_ranges_from_the_fermi_level": {"−1.5 to 0 eV": 0.97, "−0.3 to 0 eV": 0.43, "0 to 0.3 eV": 0.29, "0 to 1.5 eV": 0.42}, "shares_at_the_fermi_level_percent": {"Hf 5d": 82, "Ga 4p": 6, "P 3p": 2, "Ga 4s": 1, "the rest": 9}, "states_at_the_fermi_level_per_eV_per_atom_of_its_element": {"Hf 5d": 0.48, "Ga 4s": 0.017, "Ga 4p": 0.14, "P 3p": 0.053}}, "structure": {"cell": {"a": 6.531, "c": 5.216}, "sites": [["Hf", "8j", 0.1562, 0.6562, 0.25], ["Ga", "2a", 0, 0, 0], ["P", "2b", 0, 0, 0.5]], "relaxed_in": "r²SCAN", "starting_structure": "a guess, made by putting other elements into another crystal's structure, and relaxing or resizing it with learned potentials"}, "ground_state": {"method": "r²SCAN", "program": "our DFT code", "energy_above_hull_meV_per_atom": 0, "magnetic_order": "none"}, "notes_on_the_results": {"notes": ["Within 1.5 eV of the Fermi level the density of states, per eV and atom and averaged over about 0.1 eV, is highest (1.44) at −0.80 eV. It stays above half of that from −1.48 to −0.38 eV. Within 1.5 eV of the Fermi level it is lowest (0.23) at +0.25 eV.", "The remaining notes are on the crystal's structure and ground state.", "Learned potentials relaxed some other structures of this formula and put them higher, and DFT didn't calculate them, so one may still be lower."]}, "run_times": {"this_property": ["Our DFT code, r²SCAN single point with density of states (6 atoms, 9×9×9 k-mesh, 16×16×16 k-mesh for the density of states): 31 s on 16 vCPUs (AMD EPYC)."]}}